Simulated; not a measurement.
{"material": "P6₃/mmc Pt₂Si₃(0001) on P2₁/c La₂SiO₅(100)", "family": "metals on semiconductors and insulators", "design": {"substrate": "La2SiO5", "film": "Pt2Si3", "fit": 1}, "method": "One abrupt interface between two stoichiometric slabs in vacuum, at 0 K, with the film strained to the substrate. Indices are on the axes of each space group's standard setting. Each crystal was relaxed beforehand in r²SCAN+rVV10 in VASP. The learned potential PET-MAD ranked its faces and endings, and with D3 chose the arrangement, and but for magnetic metals and some other magnets set the film's thinning and inner displacements and each slab's far face, which DFT holds as they are. r²SCAN+rVV10 in our DFT code (PAW, 480 eV, dipole correction) relaxed up to 6 Å on each side of the interface, and the same atoms of each slab alone, for up to three pairs of endings. The values are those of the pair with the highest work of separation less the cost of its two cuts, which is the potential's less what the bare slabs gain in DFT. Band edges are those of the unstrained bulk crystals in HSE06, plus any spin–orbit shift from r²SCAN in VASP, lined up by the atoms' potentials in each slab's middle, and followed to the interface along any field there.", "check_against_measurements": {"summary": "The barriers were compared with published measurements on 249 pairs, whatever face was measured and with a pair's two barriers related by its measured gap, and were 0.45 eV off for electrons and 0.53 for holes (root mean square), with the largest misses on wide gaps. Their differences between two substrates under one metal beat predicting none, though for electrons only narrowly without the gaps of over 5 eV, but those between two metals on one substrate didn't: they were 0.44 eV off against 0.38, though 70% of those measured at 0.2 eV or more had the right sign. The works were compared with those of 62 pairs, mostly from liquid drops on ceramics or glass and then raised by 28% (the median by which the solid metals' calculated surface energies exceed their liquids' measured surface tensions), and were 0.76 J/m² too high on average, most of all on nitrides, SiC and diamond, and their differences were worse than predicting none (1.04 against 0.54 J/m²). The dipole is unchecked. Where two metals' barriers were calculated to differ by 0.65 eV or more, the measured difference was typically a third of that, so a ranking of metals is the calculation's, and may not hold in real contacts. The 25 electron barriers that were calculated at 0.6 eV or less, with 1.5 eV or more for holes, were 0.5 eV too low on average. About a fifth of the library was added after this comparison: most of its magnets, ordered alloys and semimetals, every crystal of over 24 atoms, and those with Pr, Nd or a noble gas. Eleven electron barriers with those metals, seven of them Cr's, were then 0.77 eV off, or 0.43 without Cr on BN, which was 2.2 eV too low. Three more were stopped unfinished.", "properties": {"electron barrier": {"bar": "missed, with an error in a change of substrate of 0.63 eV, against a bar of 0.40 and 1.31 for predicting no change", "least_change_taken_as_resolved": "0.65 eV"}, "hole barrier": {"bar": "missed, with an error in a change of substrate of 0.80 eV, against a bar of 0.40 and 1.71 for predicting no change", "least_change_taken_as_resolved": "0.8 eV"}}, "failed": {"a barrier's change between two metals on one substrate": "an error of 0.44 eV, against a bar of 0.40 and 0.38 for predicting no change", "work of separation": "an error in a change of 1.04 J/m², against a bar of 0.45 and 0.54 for predicting no change"}}, "known_limit": "Against measurements of liquid metals on crystals with a gap, this method's works of separation did worse than predicting no change. They are those of ideal, clean faces, and can be many times the measured ones, above all on diamond, SiC and nitrides.", "warnings": ["Only those faces of La₂SiO₅ that have small cells were tried, so it may have one of lower energy.", "Nothing tests whether the two crystals would react, or whether this interface could be grown. Other faces, endings or oxygen contents can give very different values."], "substrate": {"formula": "La2SiO5", "space_group": "P2_1/c", "lattice_lengths_A": [9.279, 7.502, 7.012], "face": "(100)", "cells_in_the_ending": 1, "outer_planes_before_relaxing": "La₂O₂, O₂ at 0.4 Å, Si₂O₂ at 1.0 Å, O₄ at 2.6 Å", "hse06_gap_eV": 6.24, "r2scan_rvv10_gap_without_spin_orbit_coupling_eV": 5.07, "spin_orbit_coupling_included": true, "bare_ionisation_energy_eV": 6.05, "bare_electron_affinity_eV": -0.2}, "film": {"formula": "Pt2Si3", "space_group": "P6_3/mmc", "lattice_lengths_A": [3.903, 3.903, 12.003], "face": "(0001)", "cells_in_the_ending": 1, "outer_planes_before_relaxing": "Si, Pt at 0.9 Å, Si at 2.2 Å", "note": "The lattice lengths are the unstrained crystal's, and the bare levels the strained film's.", "bare_work_function_eV": 4.34}, "fit": "4 cells of Pt₂Si₃(0001) on 1 of La₂SiO₅(100), with [1-100] along [001], in 52.6 Å² and 136 atoms; the film is strained by +3.7% and −3.9% in the plane and +0.1% along its normal", "values": {"electron_barrier_eV": 2.17, "hole_barrier_eV": 4.07, "work_of_separation_J_per_m2": 1.44, "shortest_distance_across_A": 1.73, "interface_dipole_eV": 2.36}, "standard_errors": {}, "definitions": {"electron_barrier_eV": "The substrate's conduction edge less the Fermi level.", "hole_barrier_eV": "The Fermi level less the substrate's valence edge.", "work_of_separation_J_per_m2": "The energy to part the interface into two relaxed slabs, with the film still strained.", "shortest_distance_across_A": "The shortest distance between an atom of the substrate and one of the film.", "interface_dipole_eV": "How far joining raises the film's levels against the substrate's, from where a common vacuum level puts them."}, "search": ["the learned potential PET-MAD, with D3's dispersion, relaxed 48 placings of 3 pairs of endings, and has a work of separation of 1.25 J/m² for this one", "La₂SiO₅ ends, before relaxing and in one cell of its face, in La₂O₂, O₂ at 0.4 Å, Si₂O₂ at 1.0 Å, O₄ at 2.6 Å", "Pt₂Si₃ ends, before relaxing and in one cell of its face, in Si, Pt at 0.9 Å, Si at 2.2 Å"], "other_endings": ["in the same DFT with Pt₂Si₃ ending in Pt, Si at 0.9 Å, Si at 2.4 Å, which ranks 0.45 J/m² behind: electron barrier 2.92 eV, hole barrier 3.33 eV, dipole +1.83 eV and work of separation 1.06 J/m² (its joined cell's furthest atom, of Pt, moved 0.87 Å; less sure, for a slab that may have changed form)", "in the same DFT with Pt₂Si₃ ending in Si, Pt at 1.4 Å, Si at 2.2 Å, which ranks 0.54 J/m² behind: electron barrier 2.29 eV, hole barrier 3.95 eV, dipole +2.14 eV and work of separation 1.10 J/m² (its joined cell's furthest atom, of Si, moved 0.51 Å)"], "bonding": "shortest distance across 1.73 Å (Si–O, the film's atom first); contacts within 1.17 times their covalent radii and 0.7 Å of both atoms' shortest: Si–O 3.8 per nm² at 1.73 Å, Si–La 3.8 per nm² at 3.26 Å, Pt–La 3.8 per nm² at 3.28 Å", "structure": {"cell_A": [[7.012, 0.0, 0.0], [0.0, 7.502, 0.0], [0.0, 0.0, 50.4]], "symbols": "O O La La O O Si Si O O O O O O La La La La O O O O O O Si Si O O La La O O O O La La O O Si Si O O O O O O La La La La O O O O O O Si Si O O La La O O O O La La O O Si Si O O O O O O La La La La O O O O O O Si Si O O La La O O Si Pt Si Pt Si Si Pt Si Pt Si Si Pt Si Pt Si Si Pt Si Pt Si Si Pt Si Pt Si Si Pt Si Pt Si Si Pt Si Pt Si Si Pt Si Pt Si", "substrate_atoms": 96, "positions_from_the_learned_potential_A": [[3.19, 2.06, 6.96], [6.69, 1.68, 6.97], [3.08, 4.42, 6.94], [6.58, 6.83, 6.94], [5.38, 4.18, 6.92], [1.88, 7.06, 6.92], [3.0, 0.57, 7.55], [6.5, 3.17, 7.56], [0.81, 4.18, 7.59], [4.32, 7.07, 7.59], [2.75, 0.82, 9.2], [6.26, 2.93, 9.2], [3.13, 4.63, 9.19], [6.64, 6.61, 9.19], [0.79, 4.69, 10.08], [4.3, 6.56, 10.07], [4.02, 2.74, 10.32], [0.52, 1.01, 10.32], [1.76, 2.82, 11.21], [5.26, 0.93, 11.2], [2.02, 6.49, 11.27], [5.53, 4.76, 11.27], [4.12, 3.22, 12.79], [0.61, 0.53, 12.79], [1.83, 6.92, 12.84], [5.33, 4.34, 12.84], [6.6, 3.47, 13.41], [3.09, 0.28, 13.41], [1.92, 2.6, 13.63], [5.43, 1.15, 13.63], [1.59, 5.65, 13.79], [5.09, 5.61, 13.79], [0.29, 1.86, 15.42], [3.79, 1.89, 15.42], [6.96, 4.91, 15.58], [3.46, 6.35, 15.58], [2.29, 4.03, 15.8], [5.79, 7.22, 15.8], [0.05, 0.58, 16.38], [3.55, 3.17, 16.38], [4.77, 4.28, 16.43], [1.26, 6.97, 16.43], [6.86, 0.99, 17.95], [3.36, 2.76, 17.95], [0.12, 4.7, 18.01], [3.62, 6.55, 18.01], [4.86, 4.69, 18.9], [1.36, 6.57, 18.9], [1.06, 2.82, 19.11], [4.57, 0.94, 19.11], [5.81, 2.8, 20.0], [2.3, 0.95, 20.0], [6.07, 6.51, 20.05], [2.57, 4.74, 20.05], [1.16, 3.22, 21.58], [4.66, 0.53, 21.58], [5.88, 6.92, 21.63], [2.37, 4.34, 21.63], [3.64, 3.47, 22.21], [0.13, 0.28, 22.21], [5.97, 2.6, 22.43], [2.47, 1.15, 22.43], [5.64, 5.65, 22.59], [2.13, 5.61, 22.59], [4.34, 1.86, 24.22], [0.83, 1.89, 24.22], [4.0, 4.91, 24.38], [0.5, 6.35, 24.38], [6.34, 4.03, 24.59], [2.83, 7.22, 24.59], [4.1, 0.58, 25.17], [0.59, 3.17, 25.17], [1.8, 4.28, 25.22], [5.31, 6.97, 25.22], [3.91, 0.98, 26.75], [0.4, 2.77, 26.75], [4.17, 4.7, 26.8], [0.67, 6.55, 26.8], [1.9, 4.69, 27.67], [5.4, 6.57, 27.67], [5.11, 2.83, 27.92], [1.61, 0.91, 27.92], [2.86, 2.79, 28.77], [6.36, 0.95, 28.77], [3.13, 6.43, 28.92], [6.64, 4.82, 28.92], [5.17, 3.36, 30.43], [1.66, 0.39, 30.43], [3.01, 6.96, 30.46], [6.52, 4.29, 30.46], [0.66, 3.21, 30.79], [4.17, 0.54, 30.78], [2.9, 2.7, 31.15], [6.41, 1.05, 31.15], [3.12, 5.63, 31.44], [6.63, 5.62, 31.44], [6.0, 6.56, 43.48], [4.77, 4.68, 42.83], [6.95, 4.68, 41.67], [4.07, 4.68, 40.07], [5.36, 6.56, 39.23], [4.22, 4.67, 37.7], [5.51, 6.51, 36.87], [6.18, 4.73, 35.23], [4.97, 6.68, 34.16], [3.52, 5.21, 33.05], [6.0, 2.81, 43.48], [4.77, 0.93, 42.83], [6.95, 0.93, 41.67], [4.07, 0.93, 40.07], [5.36, 2.81, 39.23], [4.22, 0.92, 37.66], [5.48, 2.81, 36.72], [6.61, 0.85, 35.81], [4.53, 3.14, 33.92], [3.42, 1.0, 33.82], [2.5, 0.93, 43.48], [1.27, 6.56, 42.83], [3.44, 6.56, 41.67], [0.57, 6.56, 40.07], [1.85, 0.93, 39.23], [0.71, 6.58, 37.7], [1.98, 0.94, 36.72], [2.68, 6.53, 35.24], [1.02, 0.62, 33.92], [0.01, 6.04, 33.05], [2.5, 4.68, 43.48], [1.27, 2.81, 42.83], [3.44, 2.81, 41.67], [0.57, 2.81, 40.07], [1.85, 4.68, 39.23], [0.71, 2.83, 37.66], [2.0, 4.74, 36.87], [3.11, 2.9, 35.81], [1.46, 4.58, 34.16], [6.93, 2.76, 33.83]], "relaxed_positions_A": [[3.19, 2.06, 6.96], [6.69, 1.68, 6.97], [3.08, 4.42, 6.94], [6.58, 6.83, 6.94], [5.38, 4.18, 6.92], [1.88, 7.06, 6.92], [3.0, 0.57, 7.55], [6.5, 3.17, 7.56], [0.81, 4.18, 7.59], [4.32, 7.07, 7.59], [2.75, 0.82, 9.2], [6.26, 2.93, 9.2], [3.13, 4.63, 9.19], [6.64, 6.61, 9.19], [0.79, 4.69, 10.08], [4.3, 6.56, 10.07], [4.02, 2.74, 10.32], [0.52, 1.01, 10.32], [1.76, 2.82, 11.21], [5.26, 0.93, 11.2], [2.02, 6.49, 11.27], [5.53, 4.76, 11.27], [4.12, 3.22, 12.79], [0.61, 0.53, 12.79], [1.83, 6.92, 12.84], [5.33, 4.34, 12.84], [6.6, 3.47, 13.41], [3.09, 0.28, 13.41], [1.92, 2.6, 13.63], [5.43, 1.15, 13.63], [1.59, 5.65, 13.79], [5.09, 5.61, 13.79], [0.29, 1.86, 15.42], [3.79, 1.89, 15.42], [6.96, 4.91, 15.58], [3.46, 6.35, 15.58], [2.29, 4.03, 15.8], [5.79, 7.22, 15.8], [0.05, 0.58, 16.38], [3.55, 3.17, 16.38], [4.77, 4.28, 16.43], [1.26, 6.97, 16.43], [6.86, 0.99, 17.95], [3.36, 2.76, 17.95], [0.12, 4.7, 18.01], [3.62, 6.55, 18.01], [4.86, 4.69, 18.9], [1.36, 6.57, 18.9], [1.06, 2.82, 19.11], [4.57, 0.94, 19.11], [5.81, 2.8, 20.0], [2.3, 0.95, 20.0], [6.07, 6.51, 20.05], [2.57, 4.74, 20.05], [1.16, 3.22, 21.58], [4.66, 0.53, 21.58], [5.88, 6.92, 21.63], [2.37, 4.34, 21.63], [3.64, 3.47, 22.21], [0.13, 0.28, 22.21], [5.97, 2.6, 22.43], [2.47, 1.15, 22.43], [5.64, 5.65, 22.59], [2.13, 5.61, 22.59], [4.34, 1.86, 24.22], [0.83, 1.89, 24.22], [4.0, 4.91, 24.38], [0.5, 6.35, 24.38], [6.34, 4.03, 24.59], [2.83, 7.22, 24.59], [4.1, 0.58, 25.17], [0.59, 3.17, 25.17], [1.8, 4.28, 25.22], [5.31, 6.97, 25.22], [3.91, 0.99, 26.75], [0.4, 2.76, 26.75], [4.18, 4.69, 26.8], [0.67, 6.56, 26.8], [1.9, 4.69, 27.68], [5.4, 6.57, 27.68], [5.12, 2.84, 27.94], [1.62, 0.91, 27.94], [2.87, 2.81, 28.76], [6.37, 0.94, 28.76], [3.14, 6.42, 28.91], [6.65, 4.83, 28.91], [5.18, 3.37, 30.42], [1.68, 0.38, 30.42], [3.03, 6.95, 30.46], [6.53, 4.3, 30.46], [0.68, 3.21, 30.78], [4.18, 0.54, 30.78], [2.93, 2.71, 31.16], [6.43, 1.04, 31.15], [3.13, 5.62, 31.44], [6.64, 5.64, 31.44], [5.84, 6.56, 43.53], [4.61, 4.69, 42.88], [6.79, 4.69, 41.72], [3.91, 4.69, 40.12], [5.19, 6.56, 39.28], [4.14, 4.68, 37.77], [5.43, 6.53, 36.9], [6.25, 4.74, 35.41], [4.93, 6.63, 34.2], [3.47, 5.2, 33.08], [5.84, 2.81, 43.53], [4.61, 0.94, 42.88], [6.79, 0.94, 41.72], [3.91, 0.94, 40.12], [5.19, 2.81, 39.28], [4.13, 0.93, 37.74], [5.42, 2.82, 36.77], [6.57, 0.88, 35.88], [4.53, 3.12, 33.99], [3.41, 0.97, 33.87], [2.34, 0.94, 43.53], [1.1, 6.56, 42.88], [3.28, 6.56, 41.72], [0.4, 6.56, 40.12], [1.69, 0.94, 39.28], [0.64, 6.57, 37.76], [1.92, 0.93, 36.77], [2.75, 6.51, 35.42], [1.02, 0.63, 33.98], [-0.04, 6.05, 33.08], [2.34, 4.69, 43.53], [1.1, 2.81, 42.88], [3.28, 2.81, 41.72], [0.4, 2.81, 40.12], [1.69, 4.69, 39.28], [0.62, 2.82, 37.74], [1.93, 4.72, 36.9], [3.07, 2.87, 35.88], [1.42, 4.63, 34.2], [6.92, 2.79, 33.87]], "largest_force_eV_per_A": 0.017}, "run_times": ["structure search with the learned potential PET-MAD and D3 (136 atoms): 338 s on 16 vCPUs (AMD EPYC).", "r²SCAN+rVV10 potentials and edges of a bulk crystal in our DFT code (32 atoms): 19 s on 16 vCPUs (Intel Xeon).", "HSE06 band edges of a bulk crystal in our DFT code (32 atoms): 12 s on 60 vCPUs (AMD EPYC).", "r²SCAN+rVV10 relaxation of a slab in our DFT code, 8 runs (40 to 136 atoms): 21 to 442 s each on 16 vCPUs (AMD EPYC, Intel Xeon).", "r²SCAN+rVV10 single point of a slab in our DFT code, 7 runs (40 to 136 atoms): 25 to 813 s each on 16 vCPUs (AMD EPYC, Intel Xeon)."]}